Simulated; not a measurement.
{"material": "amorphous La₅₆Si₄₄ oxynitride with 30% N", "family": "silicate, aluminate and oxynitride glasses", "design": {"Al": 0, "Mg": 0, "Sr": 0, "La": 56, "Y": 0, "Sc": 0, "Ta": 0, "Ti": 0, "nitrogen": 30}, "nominal_atomic_percent": {"La": 22.44, "Si": 17.63, "O": 41.95, "N": 17.98}, "method": "One small cell of this glass, which a learned potential quenched from the melt. r²SCAN in the DFT code relaxed the atoms without spin, in a cell whose volume the potential had set, and HSE06 was run on the result. A gap lies between a cell's highest filled and lowest empty levels at Γ, so tail and defect states count. The formation energy is from the elements' crystals and O₂ and N₂ molecules, with no correction. The quench is many orders of magnitude faster than any real melt's, and the glass has no hydrogen or pores, so a deposited film may be denser or lighter. This composition may crystallise, unmix or lose nitrogen when it is really melted.", "check_against_measurements": "None of these values has been checked against measurements.", "atoms_in_the_cell": {"La": 18, "N": 14, "O": 34, "Si": 14}, "shows_crystalline_order": false, "formation_energy_ev_per_atom": -2.825, "r2scan_gap_ev": 3.454, "hse06_gap_ev": 4.408, "relaxation": {"converged": true, "steps": 6, "energy_change_ev": -0.143, "largest_force_left_ev_per_angstrom": 0.049}, "structure_from_the_learned_potential": {"cubic_cell_side_angstrom": 10.599, "positions_angstrom": {"La": [[4.704, 4.527, 10.599], [3.897, 3.636, 6.895], [7.628, 0.521, 10.433], [1.462, 2.123, 9.495], [6.242, 4.824, 3.825], [6.454, 10.037, 7.049], [0.514, 9.883, 3.624], [6.147, 6.548, 7.932], [10.009, 8.092, 8.454], [9.632, 0.904, 7.066], [3.399, 7.329, 5.429], [7.724, 6.936, 0.906], [7.396, 9.823, 3.428], [4.41, 7.998, 1.335], [9.134, 4.268, 9.276], [2.871, 9.729, 8.101], [10.42, 4.488, 5.777], [2.014, 3.289, 2.798]], "N": [[3.156, 0.377, 10.349], [6.443, 2.145, 3.244], [10.58, 5.227, 1.27], [2.668, 10.28, 5.017], [5.445, 0.23, 4.926], [0.801, 5.507, 9.168], [5.572, 1.879, 0.541], [3.91, 0.713, 2.542], [0.162, 7.71, 2.628], [6.054, 2.897, 5.983], [2.202, 9.251, 1.767], [9.94, 2.848, 2.611], [2.258, 6.743, 0.789], [1.248, 1.231, 1.636]], "O": [[3.896, 2.645, 9.179], [6.875, 9.129, 1.253], [7.82, 0.943, 5.384], [5.378, 0.313, 8.914], [0.554, 1.309, 5.254], [9.802, 6.711, 5.874], [2.799, 2.59, 4.929], [7.705, 7.974, 6.759], [8.332, 9.974, 8.596], [4.689, 8.41, 7.062], [1.92, 7.556, 7.665], [5.667, 6.798, 10.162], [8.207, 4.408, 6.891], [4.364, 3.516, 2.334], [9.324, 9.244, 5.099], [10.587, 2.949, 7.817], [5.698, 6.171, 2.141], [9.732, 1.878, 0.011], [1.113, 5.325, 3.827], [0.637, 10.207, 8.158], [1.93, 5.201, 6.613], [3.561, 5.523, 8.548], [9.131, 5.349, 3.239], [0.084, 8.359, 0.002], [2.226, 4.011, 0.378], [4.881, 5.674, 5.569], [8.345, 6.479, 9.321], [4.447, 8.74, 3.647], [8.019, 4.367, 0.992], [7.74, 2.171, 8.21], [9.275, 0.221, 2.078], [7.651, 7.525, 4.147], [6.067, 4.196, 8.351], [2.556, 1.395, 7.195]], "Si": [[5.117, 2.017, 2.192], [8.651, 7.76, 5.418], [4.537, 1.31, 9.919], [9.323, 4.225, 1.96], [2.612, 0.231, 1.37], [1.15, 8.028, 1.199], [4.094, 10.328, 4.036], [2.044, 5.962, 8.087], [6.4, 1.659, 4.862], [1.362, 5.428, 0.199], [10.166, 1.532, 1.591], [2.161, 1.227, 5.604], [0.05, 6.08, 2.836], [7.025, 3.333, 7.3]]}}, "structure_relaxed_by_dft": {"cubic_cell_side_angstrom": 10.599, "positions_angstrom": {"La": [[4.706, 4.527, 0.029], [3.908, 3.614, 6.892], [7.649, 0.512, 10.438], [1.484, 2.159, 9.492], [6.237, 4.786, 3.797], [6.428, 10.01, 7.043], [0.51, 9.94, 3.636], [6.169, 6.538, 7.944], [9.999, 8.074, 8.474], [9.623, 0.895, 7.042], [3.383, 7.285, 5.427], [7.729, 6.944, 0.901], [7.433, 9.823, 3.411], [4.399, 8.047, 1.336], [9.132, 4.229, 9.293], [2.832, 9.709, 8.118], [10.415, 4.457, 5.776], [2.008, 3.321, 2.785]], "N": [[3.165, 0.372, 10.349], [6.438, 2.16, 3.253], [10.57, 5.254, 1.277], [2.648, 10.314, 4.992], [5.474, 0.181, 4.886], [0.794, 5.501, 9.173], [5.588, 1.862, 0.525], [3.948, 0.682, 2.525], [0.136, 7.734, 2.649], [6.054, 2.857, 5.994], [2.159, 9.286, 1.791], [9.96, 2.869, 2.635], [2.25, 6.771, 0.799], [1.268, 1.281, 1.613]], "O": [[3.906, 2.639, 9.179], [6.838, 9.148, 1.253], [7.827, 0.934, 5.369], [5.367, 0.319, 8.885], [0.568, 1.359, 5.258], [9.807, 6.692, 5.883], [2.829, 2.602, 4.927], [7.722, 7.955, 6.773], [8.322, 9.966, 8.613], [4.671, 8.36, 7.054], [1.911, 7.535, 7.673], [5.653, 6.801, 10.172], [8.212, 4.38, 6.855], [4.386, 3.502, 2.292], [9.375, 9.245, 5.173], [10.588, 2.941, 7.81], [5.66, 6.132, 2.126], [9.75, 1.972, 0.006], [1.102, 5.348, 3.837], [0.632, 10.203, 8.156], [1.923, 5.175, 6.624], [3.56, 5.52, 8.549], [9.116, 5.357, 3.247], [0.073, 8.341, 0.01], [2.246, 4.058, 0.382], [4.847, 5.619, 5.541], [8.331, 6.451, 9.32], [4.383, 8.698, 3.67], [8.009, 4.377, 1.011], [7.771, 2.176, 8.218], [9.273, 0.264, 2.019], [7.683, 7.548, 4.156], [6.088, 4.194, 8.342], [2.572, 1.405, 7.187]], "Si": [[5.14, 1.995, 2.178], [8.672, 7.764, 5.433], [4.546, 1.299, 9.915], [9.311, 4.232, 1.976], [2.62, 0.244, 1.373], [1.133, 8.044, 1.224], [4.082, 10.305, 4.033], [2.038, 5.939, 8.094], [6.402, 1.635, 4.857], [1.343, 5.458, 0.207], [10.177, 1.58, 1.578], [2.167, 1.254, 5.599], [0.037, 6.101, 2.847], [7.032, 3.312, 7.295]]}}, "run_times": ["a learned potential's quench at 7 K/ps in LAMMPS, 4 melts to a run, 4 runs (399 to 402 atoms): 3,581 to 3,732 s each on 4 vCPUs (AMD EPYC).", "a learned potential's quench of 6 small cells in LAMMPS (80 atoms): 233 s on 4 vCPUs (AMD EPYC).", "r²SCAN relaxation, 6 runs (80 to 82 atoms): 37 to 78 s each on 16 vCPUs (AMD EPYC, Intel Xeon).", "r²SCAN single point, 6 runs (80 to 82 atoms): 9 to 21 s each on 16 vCPUs (AMD EPYC).", "HSE06 single point, 6 runs (80 to 82 atoms): 62 to 245 s each on 16 vCPUs (AMD EPYC, Intel Xeon)."]}